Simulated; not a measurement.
{"material": "F-43m SiC(110) on P-3m1 BaMg₂Sb₂(0001)", "family": "junctions of semiconductors and insulators", "design": {"substrate": "BaMg2Sb2", "film": "SiC", "fit": 1}, "method": "One abrupt interface between two stoichiometric slabs in vacuum, at 0 K, with the film strained to the substrate. Indices are on the axes of each space group's standard setting. Each crystal was relaxed beforehand in r²SCAN+rVV10 in VASP. The learned potential PET-MAD ranked its faces and endings, and with D3 chose the arrangement, and but for magnetic metals and some other magnets set the film's thinning and inner displacements and each slab's far face, which DFT holds as they are. r²SCAN+rVV10 in our DFT code (PAW, 480 eV, dipole correction) relaxed up to 6 Å on each side of the interface, and the same atoms of each slab alone, for up to three pairs of endings. The values are those of the pair with the highest work of separation less the cost of its two cuts, which is the potential's less what the bare slabs gain in DFT. Band edges are those of the unstrained bulk crystals in HSE06, plus any spin–orbit shift from r²SCAN in VASP, lined up by the atoms' potentials in each slab's middle, and followed to the interface along any field there.", "check_against_measurements": {"summary": "The valence offsets were compared with published measurements on 103 pairs, whatever face was measured, and the conduction offsets on 40, many of them derived from measured gaps. They were 0.91 and 0.93 eV off (root mean square). Half of the valence offsets were within 0.38 eV, but 19 missed by over 1 eV, and the worst by 3.9 eV. Sorted afterwards, those with a face that is said to be made neutral by a partly filled plane, or with a warning of a field, did no better than predicting no change, and those with a gap of over 6 eV were about 1.2 eV off. The work and the dipole are unchecked. About a fifth of the library was added after this comparison: most of its magnets, ordered alloys and semimetals, every crystal of over 24 atoms, and those with Pr, Nd or a noble gas.", "properties": {"valence offset": {"bar": "missed, with a mean error in a change of 0.92 eV, against a bar of 0.35 and 1.76 for predicting no change", "least_change_taken_as_resolved": "0.95 eV"}, "conduction offset": {"bar": "missed, with a mean error in a change of 0.70 eV, against a bar of 0.35 and 1.42 for predicting no change", "least_change_taken_as_resolved": "0.95 eV"}}}, "known_limit": "Our DFT code often warns that a k-mesh, which is shifted off Γ, lacks the crystal's symmetry. For 107 bulk crystals with that warning, the HSE06 gaps were within 0.1 eV of VASP's. Its effect on the slabs is untested.", "warnings": ["Nothing tests how far the two crystals would react in time, or whether this interface could be grown. Other faces, endings or oxygen contents can give very different values."], "substrate": {"formula": "BaMg2Sb2", "space_group": "P-3m1", "lattice_lengths_A": [4.776, 4.776, 8.149], "face": "(0001)", "cells_in_the_ending": 1, "outer_planes_before_relaxing": "Mg, Sb at 0.9 Å", "on_the_relaxed_bare_face": "each element's outermost atom lies at a depth of 0.0 Å for Mg, 0.5 Å for Sb and 2.8 Å for Ba", "hse06_gap_eV": 1.17, "r2scan_rvv10_gap_without_spin_orbit_coupling_eV": 1.16, "spin_orbit_coupling_included": true, "bare_ionisation_energy_eV": 4.18, "bare_electron_affinity_eV": 3.02}, "film": {"formula": "SiC", "space_group": "F-43m", "lattice_lengths_A": [4.35, 4.35, 4.35], "face": "(110)", "cells_in_the_ending": 1, "outer_planes_before_relaxing": "SiC, SiC at 1.5 Å", "on_the_relaxed_bare_face": "each element's outermost atom lies at a depth of 0.0 Å for C and 0.2 Å for Si", "note": "The lattice lengths are the unstrained crystal's, and the bare levels the strained film's.", "hse06_gap_eV": 2.22, "r2scan_rvv10_gap_without_spin_orbit_coupling_eV": 1.68, "spin_orbit_coupling_included": false, "bare_ionisation_energy_eV": 6.68, "bare_electron_affinity_eV": 4.46}, "fit": "6 cells of SiC(110) on 4 of BaMg₂Sb₂(0001), with [001] along [1-100], in 79.0 Å² and 204 atoms; the film is strained by +3.5% and −4.9% in the plane and +1.4% along its normal", "values": {"valence_offset_eV": -1.04, "conduction_offset_eV": 0.02, "work_of_separation_J_per_m2": 1.58, "shortest_distance_across_A": 2.14, "interface_dipole_eV": 1.46, "alignment": "between types I and II, as the two conduction edges are nearly level"}, "standard_errors": {}, "definitions": {"valence_offset_eV": "The film's valence edge less the substrate's.", "conduction_offset_eV": "The film's conduction edge less the substrate's.", "work_of_separation_J_per_m2": "The energy to part the interface into two relaxed slabs, with the film still strained.", "shortest_distance_across_A": "The shortest distance between an atom of the substrate and one of the film.", "interface_dipole_eV": "How far joining raises the film's levels against the substrate's, from where a common vacuum level puts them."}, "search": ["the learned potential PET-MAD, with D3's dispersion, relaxed 32 placings, and has a work of separation of 1.58 J/m² for this one", "BaMg₂Sb₂ ends, before relaxing and in one cell of its face, in Mg, Sb at 0.9 Å", "SiC ends, before relaxing and in one cell of its face, in SiC, SiC at 1.5 Å"], "other_endings": [], "bonding": "shortest distance across 2.14 Å (C–Mg, the film's atom first); contacts within 1.17 times their covalent radii and 0.7 Å of both atoms' shortest: C–Mg 6.3 per nm² at 2.14–2.44 Å, Si–Mg 3.8 per nm² at 2.61–2.83 Å, Si–Sb 3.8 per nm² at 2.79–2.84 Å", "structure": {"cell_A": [[0.0, 8.272, 0.0], [-9.552, 0.0, 0.0], [0.0, 0.0, 56.0]], "symbols": "Mg Sb Ba Sb Mg Mg Sb Ba Sb Mg Mg Sb Ba Sb Mg Mg Sb Ba Sb Mg Mg Sb Ba Sb Mg Mg Sb Ba Sb Mg Mg Sb Ba Sb Mg Mg Sb Ba Sb Mg Mg Sb Ba Sb Mg Mg Sb Ba Sb Mg Mg Sb Ba Sb Mg Mg Sb Ba Sb Mg Si C Si C Si C Si C Si C Si C Si C Si C Si C Si C Si C Si C Si C Si C Si C Si C Si C Si C Si C Si C Si C Si C Si C Si C Si C Si C Si C Si C Si C Si C Si C Si C Si C Si C Si C Si C Si C Si C Si C Si C Si C Si C Si C Si C Si C Si C Si C Si C Si C Si C Si C Si C Si C Si C Si C Si C Si C Si C Si C Si C Si C Si C Si C Si C Si C Si C Si C Si C Si C Si C Si C Si C", "substrate_atoms": 60, "positions_from_the_learned_potential_A": [[-2.39, 1.38, 7.51], [-4.78, 2.76, 8.04], [-4.77, 0.0, 10.34], [-2.39, 1.38, 12.53], [-4.78, 2.76, 13.4], [-2.39, 1.38, 15.42], [-4.78, 2.76, 16.3], [-4.78, 0.0, 18.49], [-2.39, 1.38, 20.68], [-4.78, 2.76, 21.55], [-2.39, 1.38, 23.57], [-4.78, 2.76, 24.45], [-4.78, 8.25, 26.59], [-2.43, 1.38, 28.79], [-4.76, 2.73, 29.47], [-4.78, 5.52, 7.51], [-7.17, 6.89, 8.04], [-7.16, 4.14, 10.34], [-4.78, 5.51, 12.53], [-7.16, 6.89, 13.4], [-4.78, 5.51, 15.42], [-7.16, 6.89, 16.3], [-7.16, 4.14, 18.49], [-4.78, 5.51, 20.68], [-7.16, 6.89, 21.55], [-4.78, 5.51, 23.57], [-7.16, 6.89, 24.45], [-7.14, 4.13, 26.62], [-4.77, 5.55, 28.93], [-7.27, 6.89, 29.56], [-7.17, 1.38, 7.51], [-0.0, 2.76, 8.04], [-9.55, 0.0, 10.34], [-7.16, 1.38, 12.53], [0.0, 2.76, 13.4], [-7.16, 1.38, 15.42], [0.0, 2.76, 16.3], [0.0, 0.0, 18.49], [-7.16, 1.38, 20.68], [0.0, 2.76, 21.55], [-7.16, 1.38, 23.57], [0.0, 2.76, 24.45], [-0.0, 0.04, 26.64], [-7.11, 1.38, 28.79], [-9.54, 2.76, 29.82], [-0.0, 5.52, 7.51], [-2.39, 6.89, 8.04], [-2.39, 4.14, 10.34], [-9.55, 5.51, 12.53], [-2.39, 6.89, 13.4], [-9.55, 5.51, 15.42], [-2.39, 6.89, 16.3], [-2.39, 4.14, 18.49], [-9.55, 5.51, 20.68], [-2.39, 6.89, 21.55], [-9.55, 5.51, 23.57], [-2.39, 6.89, 24.45], [-2.42, 4.13, 26.62], [-9.55, 5.49, 28.73], [-2.27, 6.9, 29.57], [-7.94, 6.59, 48.27], [-6.35, 5.83, 48.49], [-6.35, 4.75, 46.98], [-7.94, 7.88, 46.95], [-7.94, 6.81, 45.36], [-6.35, 5.78, 45.39], [-6.35, 4.75, 43.82], [-7.94, 7.86, 43.82], [-7.94, 6.81, 42.27], [-6.35, 5.79, 42.27], [-6.35, 4.75, 40.71], [-7.94, 7.86, 40.71], [-7.94, 6.81, 39.15], [-6.35, 5.79, 39.15], [-6.35, 4.75, 37.59], [-7.94, 7.86, 37.59], [-7.94, 6.81, 36.04], [-6.35, 5.79, 36.02], [-6.34, 4.74, 34.47], [-7.94, 7.85, 34.49], [-7.92, 6.8, 32.94], [-6.32, 5.78, 32.88], [-6.32, 4.57, 31.43], [-7.92, 7.81, 31.41], [-7.94, 2.46, 48.27], [-6.35, 1.69, 48.49], [-6.35, 0.61, 46.98], [-7.94, 3.74, 46.95], [-7.94, 2.67, 45.36], [-6.35, 1.65, 45.39], [-6.35, 0.61, 43.82], [-7.94, 3.72, 43.82], [-7.94, 2.68, 42.27], [-6.35, 1.65, 42.27], [-6.35, 0.61, 40.71], [-7.94, 3.72, 40.71], [-7.94, 2.68, 39.15], [-6.35, 1.65, 39.15], [-6.35, 0.61, 37.59], [-7.94, 3.72, 37.59], [-7.94, 2.68, 36.03], [-6.35, 1.65, 36.03], [-6.36, 0.61, 34.47], [-7.94, 3.73, 34.47], [-7.95, 2.72, 32.88], [-6.38, 1.68, 32.91], [-6.37, 0.58, 31.38], [-7.99, 3.79, 31.35], [-1.58, 6.59, 48.27], [-9.54, 5.83, 48.49], [-9.53, 4.75, 46.98], [-1.57, 7.88, 46.95], [-1.58, 6.81, 45.36], [-9.53, 5.78, 45.39], [-9.53, 4.75, 43.82], [-1.57, 7.86, 43.82], [-1.57, 6.81, 42.27], [-9.53, 5.79, 42.27], [-9.53, 4.75, 40.71], [-1.57, 7.86, 40.71], [-1.57, 6.81, 39.15], [-9.53, 5.79, 39.15], [-9.53, 4.75, 37.59], [-1.57, 7.86, 37.59], [-1.57, 6.81, 36.04], [-9.53, 5.79, 36.04], [-9.53, 4.75, 34.48], [-1.58, 7.85, 34.49], [-1.6, 6.8, 32.94], [-9.53, 5.84, 32.94], [-9.54, 4.81, 31.4], [-1.6, 7.82, 31.41], [-1.58, 2.46, 48.27], [-9.54, 1.69, 48.49], [-9.53, 0.61, 46.98], [-1.57, 3.74, 46.95], [-1.58, 2.67, 45.36], [-9.53, 1.65, 45.39], [-9.53, 0.61, 43.82], [-1.57, 3.72, 43.82], [-1.57, 2.68, 42.27], [-9.53, 1.65, 42.27], [-9.53, 0.61, 40.71], [-1.57, 3.72, 40.71], [-1.57, 2.68, 39.15], [-9.53, 1.65, 39.15], [-9.53, 0.61, 37.59], [-1.57, 3.72, 37.59], [-1.57, 2.68, 36.03], [-9.53, 1.66, 36.03], [-9.53, 0.6, 34.48], [-1.57, 3.73, 34.47], [-1.56, 2.71, 32.88], [-9.53, 1.66, 32.88], [-9.53, 0.36, 31.55], [-1.53, 3.79, 31.35], [-4.76, 6.59, 48.27], [-3.17, 5.83, 48.49], [-3.17, 4.75, 46.98], [-4.76, 7.88, 46.95], [-4.76, 6.81, 45.36], [-3.17, 5.78, 45.39], [-3.17, 4.75, 43.82], [-4.76, 7.86, 43.82], [-4.76, 6.81, 42.27], [-3.17, 5.79, 42.27], [-3.17, 4.75, 40.71], [-4.76, 7.86, 40.71], [-4.76, 6.81, 39.15], [-3.17, 5.79, 39.15], [-3.17, 4.75, 37.59], [-4.76, 7.86, 37.59], [-4.76, 6.82, 36.02], [-3.17, 5.79, 36.02], [-3.18, 4.74, 34.47], [-4.76, 7.86, 34.46], [-4.76, 6.86, 32.84], [-3.19, 5.78, 32.88], [-3.19, 4.57, 31.44], [-4.76, 7.99, 31.38], [-4.76, 2.46, 48.27], [-3.17, 1.69, 48.49], [-3.17, 0.61, 46.98], [-4.76, 3.74, 46.95], [-4.76, 2.67, 45.36], [-3.17, 1.65, 45.39], [-3.17, 0.61, 43.82], [-4.76, 3.72, 43.82], [-4.76, 2.68, 42.27], [-3.17, 1.65, 42.27], [-3.17, 0.61, 40.71], [-4.76, 3.72, 40.71], [-4.76, 2.68, 39.15], [-3.17, 1.65, 39.15], [-3.17, 0.61, 37.59], [-4.76, 3.72, 37.59], [-4.76, 2.67, 36.04], [-3.16, 1.65, 36.03], [-3.16, 0.61, 34.47], [-4.76, 3.71, 34.49], [-4.76, 2.63, 32.95], [-3.13, 1.68, 32.91], [-3.15, 0.58, 31.38], [-4.76, 3.61, 31.43]], "relaxed_positions_A": [[-2.39, 1.38, 7.51], [-4.78, 2.76, 8.04], [-4.77, 0.0, 10.34], [-2.39, 1.38, 12.53], [-4.78, 2.76, 13.4], [-2.39, 1.38, 15.42], [-4.78, 2.76, 16.3], [-4.78, 0.0, 18.49], [-2.39, 1.38, 20.68], [-4.78, 2.76, 21.55], [-2.39, 1.38, 23.57], [-4.78, 2.76, 24.45], [-4.77, 8.27, 26.57], [-2.46, 1.36, 28.8], [-4.77, 2.76, 29.51], [-4.78, 5.52, 7.51], [-7.17, 6.89, 8.04], [-7.16, 4.14, 10.34], [-4.78, 5.51, 12.53], [-7.16, 6.89, 13.4], [-4.78, 5.51, 15.42], [-7.16, 6.89, 16.3], [-7.16, 4.14, 18.49], [-4.78, 5.51, 20.68], [-7.16, 6.89, 21.55], [-4.78, 5.51, 23.57], [-7.16, 6.89, 24.45], [-7.13, 4.14, 26.62], [-4.78, 5.54, 28.87], [-7.26, 6.89, 29.6], [-7.17, 1.38, 7.51], [-0.0, 2.76, 8.04], [-9.55, 0.0, 10.34], [-7.16, 1.38, 12.53], [0.0, 2.76, 13.4], [-7.16, 1.38, 15.42], [0.0, 2.76, 16.3], [0.0, 0.0, 18.49], [-7.16, 1.38, 20.68], [0.0, 2.76, 21.55], [-7.16, 1.38, 23.57], [0.0, 2.76, 24.45], [0.0, 0.04, 26.65], [-7.08, 1.36, 28.8], [-9.55, 2.78, 29.78], [-0.0, 5.52, 7.51], [-2.39, 6.89, 8.04], [-2.39, 4.14, 10.34], [-9.55, 5.51, 12.53], [-2.39, 6.89, 13.4], [-9.55, 5.51, 15.42], [-2.39, 6.89, 16.3], [-2.39, 4.14, 18.49], [-9.55, 5.51, 20.68], [-2.39, 6.89, 21.55], [-9.55, 5.51, 23.57], [-2.39, 6.89, 24.45], [-2.42, 4.14, 26.63], [-9.55, 5.48, 28.74], [-2.28, 6.89, 29.6], [-7.95, 6.59, 48.32], [-6.35, 5.83, 48.54], [-6.35, 4.75, 47.03], [-7.94, 7.88, 47.0], [-7.94, 6.81, 45.41], [-6.35, 5.79, 45.43], [-6.35, 4.75, 43.87], [-7.94, 7.86, 43.87], [-7.94, 6.82, 42.31], [-6.35, 5.79, 42.31], [-6.35, 4.75, 40.75], [-7.94, 7.86, 40.75], [-7.94, 6.82, 39.19], [-6.35, 5.79, 39.19], [-6.35, 4.75, 37.63], [-7.94, 7.86, 37.63], [-7.94, 6.81, 36.08], [-6.35, 5.79, 36.07], [-6.34, 4.74, 34.52], [-7.94, 7.85, 34.53], [-7.92, 6.8, 32.98], [-6.33, 5.79, 32.93], [-6.34, 4.58, 31.49], [-7.92, 7.82, 31.44], [-7.95, 2.46, 48.32], [-6.35, 1.69, 48.54], [-6.35, 0.62, 47.03], [-7.94, 3.75, 47.0], [-7.94, 2.68, 45.41], [-6.35, 1.65, 45.43], [-6.35, 0.61, 43.87], [-7.94, 3.73, 43.87], [-7.94, 2.68, 42.31], [-6.35, 1.65, 42.31], [-6.35, 0.61, 40.75], [-7.94, 3.72, 40.75], [-7.94, 2.68, 39.19], [-6.35, 1.65, 39.19], [-6.35, 0.61, 37.63], [-7.94, 3.72, 37.63], [-7.94, 2.68, 36.07], [-6.35, 1.66, 36.07], [-6.36, 0.61, 34.51], [-7.95, 3.72, 34.51], [-7.95, 2.71, 32.92], [-6.38, 1.67, 32.95], [-6.36, 0.57, 31.43], [-7.99, 3.77, 31.38], [-1.58, 6.59, 48.32], [-9.54, 5.83, 48.54], [-9.54, 4.75, 47.03], [-1.58, 7.88, 47.0], [-1.58, 6.81, 45.41], [-9.54, 5.79, 45.43], [-9.54, 4.75, 43.87], [-1.58, 7.86, 43.87], [-1.58, 6.82, 42.31], [-9.54, 5.79, 42.31], [-9.54, 4.75, 40.75], [-1.58, 7.86, 40.75], [-1.58, 6.82, 39.19], [-9.54, 5.79, 39.19], [-9.54, 4.75, 37.63], [-1.58, 7.86, 37.63], [-1.58, 6.81, 36.08], [-9.54, 5.79, 36.08], [-9.54, 4.75, 34.53], [-1.58, 7.85, 34.53], [-1.6, 6.8, 32.98], [-9.54, 5.83, 32.98], [-9.54, 4.79, 31.45], [-1.6, 7.82, 31.44], [-1.58, 2.46, 48.32], [-9.54, 1.69, 48.54], [-9.54, 0.62, 47.03], [-1.58, 3.75, 47.0], [-1.58, 2.68, 45.41], [-9.54, 1.65, 45.43], [-9.54, 0.61, 43.87], [-1.58, 3.73, 43.87], [-1.58, 2.68, 42.31], [-9.54, 1.65, 42.31], [-9.54, 0.61, 40.75], [-1.58, 3.72, 40.75], [-1.58, 2.68, 39.19], [-9.54, 1.65, 39.19], [-9.54, 0.61, 37.63], [-1.58, 3.72, 37.63], [-1.58, 2.68, 36.07], [-9.54, 1.66, 36.07], [-9.54, 0.6, 34.53], [-1.57, 3.72, 34.51], [-1.57, 2.71, 32.92], [-9.54, 1.65, 32.92], [-9.54, 0.34, 31.62], [-1.53, 3.77, 31.38], [-4.76, 6.59, 48.32], [-3.17, 5.83, 48.54], [-3.17, 4.75, 47.03], [-4.76, 7.88, 47.0], [-4.76, 6.81, 45.41], [-3.17, 5.79, 45.43], [-3.17, 4.75, 43.87], [-4.76, 7.86, 43.87], [-4.76, 6.82, 42.31], [-3.17, 5.79, 42.31], [-3.17, 4.75, 40.75], [-4.76, 7.86, 40.75], [-4.76, 6.82, 39.19], [-3.17, 5.79, 39.19], [-3.17, 4.75, 37.63], [-4.76, 7.86, 37.63], [-4.76, 6.82, 36.07], [-3.17, 5.79, 36.07], [-3.18, 4.74, 34.52], [-4.76, 7.86, 34.51], [-4.76, 6.86, 32.89], [-3.19, 5.79, 32.93], [-3.18, 4.57, 31.5], [-4.76, 7.96, 31.4], [-4.76, 2.46, 48.32], [-3.17, 1.69, 48.54], [-3.17, 0.62, 47.03], [-4.76, 3.75, 47.0], [-4.76, 2.68, 45.41], [-3.17, 1.65, 45.43], [-3.17, 0.61, 43.87], [-4.76, 3.73, 43.87], [-4.76, 2.68, 42.31], [-3.17, 1.65, 42.31], [-3.17, 0.61, 40.75], [-4.76, 3.72, 40.75], [-4.76, 2.68, 39.19], [-3.17, 1.65, 39.19], [-3.17, 0.61, 37.63], [-4.76, 3.72, 37.63], [-4.76, 2.68, 36.09], [-3.17, 1.66, 36.07], [-3.16, 0.61, 34.51], [-4.76, 3.71, 34.54], [-4.76, 2.64, 32.99], [-3.14, 1.67, 32.95], [-3.16, 0.57, 31.43], [-4.76, 3.63, 31.47]], "largest_force_eV_per_A": 0.045}, "run_times": ["structure search with the learned potential PET-MAD and D3 (204 atoms): 329 s on 16 vCPUs (Intel Xeon).", "r²SCAN+rVV10 potentials and edges of a bulk crystal in our DFT code, 2 runs (2 to 5 atoms): 6 s each on 16 vCPUs (AMD EPYC, Intel Xeon).", "HSE06 band edges of a bulk crystal in our DFT code, 2 runs (2 to 5 atoms): 8 s each on 16 vCPUs (AMD EPYC, Intel Xeon).", "r²SCAN+rVV10 relaxation of a slab in our DFT code, 3 runs (60 to 204 atoms): 45 to 448 s each on 16 vCPUs (AMD EPYC, Intel Xeon).", "r²SCAN+rVV10 single point of a slab in our DFT code, 3 runs (60 to 204 atoms): 38 to 334 s each on 16 vCPUs (AMD EPYC, Intel Xeon)."]}